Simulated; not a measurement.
{"title": "Electromigration barriers: the Si vacancy in PdSi", "crystal": {"formula": "PdSi", "structure": "MnP type", "space group": "Pnma (62)", "r²SCAN conventional cell's edges in Å, and its angles": [5.583, 3.45, 6.13, 90.0, 90.0, 90.0]}, "method": "Plane-wave PAW DFT in our DFT code, in a periodic cell of 96 sites, at the perfect crystal's lattice at 0 K, with no spin–orbit coupling or zero-point energy. The learned potential PET-MAD proposed the starting structures, and gives none of the values. Structures and vibrations are r²SCAN's, without spin, with 0.25 eV of Gaussian smearing and k-points about 0.26 Å⁻¹ apart. Energies are single points on an interpolated mesh that is three times as fine, extrapolated from 0.15 eV of smearing to none, each with a search for lower electronic and magnetic states at 0.41 Å⁻¹. PBEsol and RPBE take those structures, scaled to their own volumes of the crystal. The smooth cutoff's middle is 390 eV in r²SCAN and 360 eV in the others. Each energy is corrected to zero pressure, by r²SCAN's stress and bulk modulus.", "lab_check": "This method missed its lab check. The main method differed from the measured values of 12 energies of vacancies' formation and migration by 12% on average; 5 elements' activation energies of self-diffusion by 3% on average; 5 elements' diffusion coefficients at high temperatures by a factor of 6.9 on average (all too low); 7 tracers' activation energies in compounds by 27% on average (5 too high); and 4 tracers' diffusion coefficients in compounds by a factor of 110 on average (all too low). Those are in Al, Co, Cu, Mo, MoSi2, Ni2Si, Ni3Al, NiAl, TiAl and W, and we found no firm value for Ru, Rh or Ir. Only the compounds' tracers were outside our limits. Compounds were taken as exactly stoichiometric, though a slight excess of one element can move their energies by more than these misses.", "our_tests": "In r²SCAN, in five or six crystals of high symmetry, cells of over twice the size moved 24 single defects' formation energies by 2% on average (0.13 eV at most), and 10 vacancies' barriers by 2% (0.08 eV). One of those cells' 9 searches for an interstitial missed its lowest form, by 0.2 eV. Denser k-points moved such energies by under 1% on average, and prefactors by up to threefold. A second search, on another potential, repeated 20 of 20 defects' barriers, and VASP's single points differed on 13 by under 1% on average (0.04 eV at most). A search can still miss a lower form or route. ", "about": "As this defect travels it carries 1 Si atom the other way. A migration barrier is the highest saddle of the lowest route found on which the defect advances without end, over the lowest form that has the same atoms, which needn't lie on that route. How much it carries depends on its number too, so the activation energy adds its formation energy, with atoms taken from or given to the bulk. That is an effective energy at 300 °C, with the chemical potentials that the bulk's single defects set at the exact composition. Rates are from classical harmonic transition-state theory, with the forms in equilibrium with each other, and are poor for barriers under about 0.15 eV. All methods use r²SCAN's vibrations of all the free atoms, in which any mode under 1.0 THz counts as that, but for a saddle's unstable one. Diffusion is that of a walk on the listed hops. A hop with no prefactor of its own takes that of r²SCAN's limiting one, and a form with no vibrations of its own takes the entropy of r²SCAN's lowest. The walk's count of parallel paths can be threefold off. The temperatures stand for a working chip, an accelerated test and the hottest step in making its wiring, at zero pressure. The current's force isn't calculated here. Lengths are in Å, volumes in Å³, charges in e and moments in μB. Bader charges are rough, and are left out where the program found their basins unstable.", "search": {"about": "The potential tried hops of near atoms of either element into an empty site, and of two in a chain where one alone fell back. The defect had to stay within about 5 Å across, with at most three further misplaced atoms or empty sites. It sought no saddle over 7 eV. r²SCAN screened the likely hops by single points, and refined the lowest routes by climbing-image elastic bands.", "on the potential": {"forms": 39, "elastic bands": 69}, "in r²SCAN": {"single points": 9, "relaxations": 2, "elastic bands": 4}}, "effective formation energy of its lowest form, eV": {"r²SCAN": 0.81, "PBEsol": 0.95, "RPBE": 0.74, "spread": "0.21 eV, or 25% of their mean size"}, "supercell": [[0.0, -10.3501, 6.1305], [0.0, 10.3501, 6.1305], [-11.1664, 0.0, -6.1305]], "perfect crystal, in r²SCAN": {"Si": {"mean Bader charge": 0.62, "mean Bader volume": 12.7}, "Pd": {"mean Bader charge": -0.62, "mean Bader volume": 16.8}}, "forms, with energies over each method's lowest": [{"form": 1, "energy, eV": {"r²SCAN": 0.0, "PBEsol": 0.0, "RPBE": 0.0}, "in r²SCAN": {"parts": [{"part": "Si vacancy", "neighbours": {"Pd": "1 at 2.45, 2 at 2.52, 1 at 2.57, 2 at 2.64", "Si": "2 at 2.64"}, "neighbours in the perfect cell": {"Pd": "1 at 2.44, 2 at 2.47, 1 at 2.53, 2 at 2.59", "Si": "2 at 2.76"}, "neighbours' mean Bader charges": {"Pd": -0.63, "Si": 0.63}}], "structure": {"elements, in order": "Si47Pd48", "positions": [[-1.0059, -0.8878, 2.6254], [-1.8672, -2.5874, 5.6322], [-3.8071, -0.9032, 0.4797], [-4.6097, 7.7625, 3.5088], [-0.9899, -0.8744, 8.7569], [-1.8213, 7.7626, 5.7232], [-3.7854, -0.8771, 6.5332], [-4.6133, 0.7718, 3.5094], [-0.9867, 2.5867, 2.6211], [-1.8112, 0.8567, 5.6982], [-3.7682, 2.5853, 0.4464], [-4.6002, -9.4656, 3.5165], [-0.9867, 2.5886, 8.7518], [-1.8271, 0.8652, -0.441], [-3.768, 2.5897, 6.5769], [-4.6001, 4.2906, 3.5164], [-0.99, -4.3007, 8.757], [-1.827, 4.3097, 5.6897], [-3.7853, -4.2978, 6.5329], [-4.6132, -5.9467, 3.5095], [-1.0057, -4.2871, 2.6254], [-1.8114, -6.0317, 5.6981], [-3.8073, 6.0781, 6.6103], [-10.178, 4.3211, -2.6281], [-6.4692, -4.2483, 2.6622], [-7.3729, 4.3305, -0.4423], [-9.3465, -4.3031, 0.4353], [-10.1929, -2.5875, 3.4879], [-6.4691, -0.9271, 2.6625], [-7.3574, -2.5875, 5.6709], [-9.3466, -0.8718, 0.4351], [-10.1951, 0.8559, -2.6325], [-6.551, -7.7333, 2.6413], [-7.3949, 0.8719, -0.443], [-9.3515, -7.7508, 0.4447], [-10.1781, 0.8541, 3.5025], [-6.5508, 2.5582, 2.6409], [-7.3732, 0.8451, 5.6883], [-9.3514, 2.5758, 0.4449], [-10.195, 4.3193, 3.4981], [-6.5512, 6.0275, 2.624], [-7.395, -6.0469, -0.443], [-9.3415, 6.041, 0.4296], [-10.1747, -2.5875, -2.6339], [-6.5511, 9.498, 2.624], [-7.3885, -2.5875, -0.4485], [-9.3415, -0.8659, 6.5601], [-5.5968, -2.5877, 1.1424], [-0.0018, -0.8687, 4.9547], [-2.7673, -2.5877, 1.8789], [-2.8008, -0.8087, 4.2547], [-5.5564, -2.5873, 7.3056], [-0.0173, -0.8606, 11.0873], [-2.7797, -2.5876, 8.0262], [-2.8102, 9.479, 4.2532], [-5.5722, 0.8733, 1.161], [-0.0126, 2.5895, 4.9579], [-2.7857, 0.8358, 1.8859], [-2.8075, 2.5648, 4.2382], [-5.5589, 0.8919, 7.3326], [-0.0126, -7.7643, 4.9579], [-2.776, 0.8536, 8.0296], [-2.8076, -7.7399, 4.2381], [-5.5588, 4.2839, 1.202], [-0.0173, 6.0358, 4.9568], [-2.776, 4.3213, 1.899], [-2.8103, 6.0459, 4.2533], [-5.5722, -6.049, 1.161], [-0.0018, -4.3062, 4.9548], [-2.7856, 4.3393, 8.0164], [-2.8009, -4.3658, 4.2543], [-11.1543, -6.0325, 1.1724], [-5.6534, -4.3247, 4.9974], [-8.3469, -6.0131, 1.8923], [-8.3868, -4.301, 4.2236], [-11.1783, -2.5877, 1.15], [-5.6536, -0.8489, 4.9978], [-8.3569, -2.5873, 1.886], [-8.3867, -0.8741, 4.2237], [-11.1554, 0.8581, -4.961], [-5.5982, 2.6209, -1.1734], [-8.3618, -9.48, 1.8876], [-8.3907, 2.6046, -1.8952], [-11.1543, 0.8577, 1.1724], [-5.5982, 2.5545, 4.9569], [-8.3468, 0.8379, 1.8924], [-8.3905, 2.5706, 4.2351], [-11.1552, 4.3171, 1.1696], [-5.6008, 6.0187, 4.9495], [-8.3617, 4.3052, 1.8876], [-8.3877, -4.3197, -1.9045], [-11.1209, 7.7628, 1.1593], [-5.6007, -0.844, -1.1811], [-8.3445, 7.7626, 1.8865], [-8.3877, -0.8551, -1.9046]]}}}, {"form": 2, "energy, eV": {"r²SCAN": 0.73, "PBEsol": 0.89, "RPBE": 0.69}, "in r²SCAN": {"parts": ["Si vacancy"], "other atoms far off any site, with that distance": [["Si", 1.86]]}}], "hops, with energies likewise": [{"hop": 1, "from form": 1, "to form": 1, "moves": ["Si goes 2.52 Å, from Si's site to Si's site"], "saddle, eV": {"r²SCAN": 0.92, "PBEsol": 0.93, "RPBE": 0.83}, "r²SCAN Vineyard prefactor from form 1, THz": 9.2}, {"hop": 2, "from form": 1, "to form": 2, "moves": ["Si goes 1.78 Å, from Si's site to off the sites"], "saddle, eV": {"r²SCAN": 0.93, "PBEsol": 1.03, "RPBE": 0.84}, "r²SCAN Vineyard prefactor from form 1, THz": 3.6}, {"hop": 3, "from form": 1, "to form": 1, "moves": ["Si goes 3.51 Å, from Si's site to Si's site"], "saddle, eV": {"r²SCAN": 1.11, "PBEsol": 1.26, "RPBE": 1.03}, "r²SCAN Vineyard prefactor from form 1, THz": 6.0}], "directions": {"along a": {"the hops in one period of r²SCAN's route, each in some orientation and sense": [3, 1, 3, 1], "limiting hop": {"r²SCAN": 3, "PBEsol": 3, "RPBE": 3}, "migration barrier, eV": {"r²SCAN": 1.11, "PBEsol": 1.26, "RPBE": 1.03, "spread": "0.23 eV, or 20% of their mean size"}, "activation energy, with its formation, eV": {"r²SCAN": 1.92, "PBEsol": 2.21, "RPBE": 1.77, "spread": "0.43 eV, or 22% of their mean size"}, "r²SCAN migration volume": 4.8, "rates": {"r²SCAN unstable mode, i THz": 2.7, "r²SCAN Vineyard prefactor from form 1, in the fixed cell, THz": 6.0, "prefactor with thermal expansion, as used, THz": 47.0, "log10 of the passages over one such saddle each way, per second, over the number of defects in the lowest form": {"100 °C": {"r²SCAN": -1.3, "PBEsol": -3.3, "RPBE": -0.2, "spread": 3.1}, "300 °C": {"r²SCAN": 3.9, "PBEsol": 2.6, "RPBE": 4.6, "spread": 2.0}, "400 °C": {"r²SCAN": 5.3, "PBEsol": 4.3, "RPBE": 6.0, "spread": 1.7}}}, "log10 of the defect's own diffusion coefficient at 300 °C, in cm²/s": {"r²SCAN": -11.0, "PBEsol": -12.2, "RPBE": -10.2}, "limiting saddle, in r²SCAN": {"moving atoms": [{"element": "Si", "off the straight line": 0.68, "neighbours": {"Pd": "1 at 2.34, 2 at 2.37, 1 at 2.52", "Si": "1 at 2.35, 1 at 2.52"}, "Bader charge": 0.55, "Bader volume": 13.5}], "structure": {"elements, in order": "Si47Pd48", "positions": [[-0.9791, -0.8673, 2.5913], [-1.627, -2.5585, 5.5489], [-3.8075, -0.9005, 0.4718], [-4.6027, 7.7721, 3.5066], [-1.0405, -0.8828, 8.7241], [-1.8301, 7.7618, 5.707], [-3.8942, -2.028, 5.8356], [-4.6183, 0.7854, 3.4939], [-0.9849, 2.5921, 2.625], [-1.8634, 0.8556, 5.7386], [-3.7708, 2.5846, 0.4447], [-4.5813, -9.4781, 3.4699], [-1.0102, 2.5885, 8.7503], [-1.8358, 0.8678, -0.4586], [-3.7724, 2.5183, 6.5873], [-4.6098, 4.2831, 3.5297], [-0.9909, -4.2913, 8.7575], [-1.8446, 4.2954, 5.7006], [-3.7845, -4.4365, 6.5546], [-4.6179, -5.9386, 3.514], [-1.0133, -4.302, 2.6154], [-1.8118, -6.0196, 5.7072], [-3.8156, 6.068, 6.6164], [-10.1797, 4.3232, -2.6249], [-6.4639, -4.2511, 2.6497], [-7.3612, 4.347, -0.4536], [-9.3309, -4.3125, 0.4365], [-10.1952, -2.5749, 3.4951], [-6.5019, -0.9068, 2.6405], [-7.4427, -2.561, 5.6791], [-9.3193, -0.8504, 0.4302], [-10.1858, 0.892, -2.6501], [-6.5583, -7.7272, 2.6436], [-7.398, 0.8796, -0.447], [-9.3483, -7.7429, 0.4327], [-10.1977, 0.8609, 3.4933], [-6.5542, 2.5636, 2.6381], [-7.397, 0.8765, 5.6942], [-9.3591, 2.5798, 0.4371], [-10.1957, 4.3074, 3.477], [-6.568, 6.0184, 2.6343], [-7.3887, -6.0403, -0.4446], [-9.3524, 6.0337, 0.4225], [-10.1829, -2.5708, -2.6382], [-6.5368, 9.5455, 2.611], [-7.3785, -2.5788, -0.4584], [-9.3759, -0.8519, 6.5604], [-5.598, -2.5767, 1.1371], [0.0243, -0.8141, 4.9444], [-2.7597, -2.5869, 1.8589], [-2.7713, -0.7498, 4.1862], [-5.6465, -2.5609, 7.3391], [-0.0407, -0.8543, 11.0757], [-2.7899, -2.6615, 8.0082], [-2.8281, 9.4704, 4.2325], [-5.5705, 0.8819, 1.1529], [-0.0251, 2.5796, 4.9589], [-2.7817, 0.8524, 1.8659], [-2.8066, 2.5736, 4.2374], [-5.5926, 0.9555, 7.3403], [-0.0179, -7.7551, 4.9471], [-2.716, 0.8923, 8.0668], [-2.8213, -7.7166, 4.2645], [-5.5653, 4.2895, 1.1927], [-0.0246, 6.0364, 4.9522], [-2.7626, 4.3084, 1.9323], [-2.8154, 6.0313, 4.2677], [-5.5689, -6.0701, 1.1596], [0.0097, -4.3279, 4.9481], [-2.793, 4.3251, 8.0215], [-2.7978, -4.3287, 4.2523], [-11.1464, -6.0313, 1.1754], [-5.6363, -4.2559, 5.0015], [-8.3452, -6.0079, 1.8947], [-8.3807, -4.2969, 4.2175], [-11.1343, -2.5733, 1.1596], [-5.7002, -0.828, 4.9648], [-8.3543, -2.5861, 1.8809], [-8.4196, -0.8503, 4.218], [-11.1594, 0.8801, -4.9807], [-5.6004, 2.6054, -1.1879], [-8.3745, -9.4725, 1.8874], [-8.3876, 2.6244, -1.8967], [-11.1474, 0.8648, 1.1694], [-5.5976, 2.5366, 4.9487], [-8.3499, 0.8555, 1.8951], [-8.4011, 2.5923, 4.2257], [-11.162, 4.3119, 1.1601], [-5.603, 6.0179, 4.9509], [-8.3642, 4.3128, 1.8775], [-8.3987, -4.313, -1.9031], [-11.1336, 7.7525, 1.1512], [-5.6021, -0.8289, -1.1821], [-8.3755, 7.7635, 1.8848], [-8.3787, -0.8537, -1.9139]]}}}, "along b": {"the hops in one period of r²SCAN's route, each in some orientation and sense": [1, 1], "limiting hop": {"r²SCAN": 1, "PBEsol": 1, "RPBE": 1}, "migration barrier, eV": {"r²SCAN": 0.92, "PBEsol": 0.93, "RPBE": 0.83, "spread": "0.10 eV, or 11% of their mean size"}, "activation energy, with its formation, eV": {"r²SCAN": 1.73, "PBEsol": 1.88, "RPBE": 1.57, "spread": "0.31 eV, or 18% of their mean size"}, "r²SCAN migration volume": 1.5, "rates": {"r²SCAN unstable mode, i THz": 4.1, "r²SCAN Vineyard prefactor from form 1, in the fixed cell, THz": 9.2, "prefactor with thermal expansion, as used, THz": 17.0, "log10 of the passages over one such saddle each way, per second, over the number of defects in the lowest form": {"100 °C": {"r²SCAN": 0.8, "PBEsol": 0.7, "RPBE": 2.0, "spread": 1.3}, "300 °C": {"r²SCAN": 5.1, "PBEsol": 5.0, "RPBE": 5.9, "spread": 0.9}, "400 °C": {"r²SCAN": 6.3, "PBEsol": 6.3, "RPBE": 7.0, "spread": 0.7}}}, "log10 of the defect's own diffusion coefficient at 300 °C, in cm²/s": {"r²SCAN": -9.9, "PBEsol": -10.4, "RPBE": -9.1}, "limiting saddle, in r²SCAN": {"moving atoms": [{"element": "Si", "off the straight line": 0.49, "neighbours": {"Pd": "1 at 2.29, 1 at 2.32, 1 at 2.66, 1 at 2.91", "Si": "1 at 2.46, 1 at 2.92"}, "Bader charge": 0.67, "Bader volume": 15.0}], "structure": {"elements, in order": "Si47Pd48", "positions": [[-1.0271, -0.895, 2.6203], [-1.8738, -2.5831, 5.6411], [-3.7664, -0.8707, 0.4377], [-4.6137, 7.7777, 3.5041], [-0.9732, -0.877, 8.7546], [-1.8315, 7.7617, 5.718], [-3.7971, -0.8675, 6.5351], [-4.6261, 0.7781, 3.512], [-0.9783, 2.5895, 2.6252], [-1.8109, 0.8607, 5.6951], [-3.7757, 2.572, 0.4586], [-4.6069, -9.4678, 3.4941], [-0.9796, 2.5929, 8.75], [-1.8181, 0.8594, -0.4403], [-3.7816, 2.593, 6.5798], [-4.6141, 4.2935, 3.5204], [-0.9882, -4.2984, 8.7572], [-1.8198, 4.3119, 5.682], [-3.7671, -4.3107, 6.5813], [-4.6058, -6.1041, 3.5216], [-1.0108, -4.28, 2.6484], [-1.8249, -6.0167, 5.6936], [-3.789, 6.0502, 6.5483], [-10.1626, 4.3492, -2.6254], [-5.3746, -3.8735, 2.8382], [-7.3877, 4.3271, -0.4415], [-9.3232, -4.3052, 0.485], [-10.1553, -2.6194, 3.4841], [-6.522, -0.9133, 2.6634], [-7.3398, -2.6182, 5.6569], [-9.3581, -0.866, 0.4291], [-10.2031, 0.8634, -2.6294], [-6.5687, -7.6759, 2.6209], [-7.4164, 0.8727, -0.4453], [-9.3657, -7.7563, 0.4378], [-10.1772, 0.8529, 3.5131], [-6.5575, 2.5475, 2.651], [-7.3891, 0.8598, 5.6912], [-9.3573, 2.5848, 0.4464], [-10.2016, 4.3292, 3.5065], [-6.5617, 6.031, 2.6193], [-7.3787, -6.0211, -0.3998], [-9.341, 6.0452, 0.4078], [-10.1837, -2.5972, -2.6305], [-6.5727, 9.5133, 2.6112], [-7.4283, -2.5782, -0.4545], [-9.3435, -0.8679, 6.5711], [-5.5779, -2.4534, 1.0571], [-0.0117, -0.8695, 4.9527], [-2.8319, -2.6266, 1.8882], [-2.8062, -0.8044, 4.2544], [-5.5646, -2.5683, 7.318], [-0.0101, -0.8791, 11.0843], [-2.7831, -2.5771, 8.0258], [-2.8023, 9.484, 4.2379], [-5.5806, 0.8487, 1.1668], [-0.0159, 2.6034, 4.9576], [-2.7899, 0.8424, 1.8952], [-2.8119, 2.5666, 4.2432], [-5.5676, 0.913, 7.3345], [-0.0143, -7.7617, 4.9576], [-2.7728, 0.8506, 8.023], [-2.8041, -7.7513, 4.2414], [-5.5726, 4.2602, 1.2194], [-0.0421, 6.0446, 4.9674], [-2.7804, 4.3007, 1.9056], [-2.8194, 6.0437, 4.2265], [-5.5277, -5.9586, 1.1887], [-0.0098, -4.3053, 4.9716], [-2.7572, 4.3118, 8.0147], [-2.867, -4.337, 4.2389], [-11.1726, -6.0236, 1.1733], [-5.6287, -4.3795, 5.0855], [-8.378, -6.0821, 1.8726], [-8.3736, -4.308, 4.2454], [-11.1868, -2.5914, 1.1513], [-5.6678, -0.8237, 5.0064], [-8.3549, -2.5366, 1.8644], [-8.3932, -0.8915, 4.2406], [-11.1614, 0.846, -4.9599], [-5.6124, 2.5787, -1.1497], [-8.3712, -9.4672, 1.8878], [-8.3947, 2.6189, -1.8914], [-11.1561, 0.8633, 1.1702], [-5.6079, 2.5704, 4.9743], [-8.3578, 0.8428, 1.8994], [-8.3923, 2.5985, 4.2443], [-11.1501, 4.3313, 1.174], [-5.6131, 6.0471, 4.9467], [-8.3714, 4.3135, 1.8878], [-8.394, -4.3271, -1.899], [-11.1459, 7.7632, 1.1692], [-5.6087, -0.8123, -1.2144], [-8.3563, 7.7512, 1.882], [-8.4044, -0.8497, -1.916]]}}}, "along c": {"the hops in one period of r²SCAN's route, each in some orientation and sense": [3, 3], "limiting hop": {"r²SCAN": 3, "PBEsol": 3, "RPBE": 3}, "energies and rates": "the same as along a", "log10 of the defect's own diffusion coefficient at 300 °C, in cm²/s": {"r²SCAN": -10.8, "PBEsol": -12.1, "RPBE": -10.1}}}, "for reference, copper's vacancy, calculated alike": {"migration barrier, eV": {"r²SCAN": 0.81, "PBEsol": 0.82, "RPBE": 0.69}, "activation energy, with its formation, eV": {"r²SCAN": 1.96, "PBEsol": 2.07, "RPBE": 1.68}}, "run_times": ["r²SCAN relaxation of the crystal, and its stresses in each functional, in our DFT code (8 atoms): 150 s on 16 vCPUs (AMD EPYC).", "r²SCAN relaxation in our DFT code (96 atoms): 15 s on 16 vCPUs (AMD EPYC).", "r²SCAN single point, with a search for lower electronic states, in our DFT code (96 atoms): 338 s on 16 vCPUs (AMD EPYC).", "PBEsol single point, with a search for lower electronic states, in our DFT code (96 atoms): 97 s on 16 vCPUs (AMD EPYC).", "RPBE single point, with a search for lower electronic states, in our DFT code (96 atoms): 88 s on 16 vCPUs (AMD EPYC).", "r²SCAN vibrations in our DFT code, 6 runs (95 to 96 atoms): 14 to 484 s each on one H200.", "search for forms and paths on a learned potential (95 atoms): 1,344 s on 16 vCPUs (AMD EPYC).", "r²SCAN single points on proposed structures in our DFT code, 2 runs (95 atoms): 10 to 16 s each on one H200.", "r²SCAN relaxation in our DFT code, 2 runs (95 atoms): 8 to 17 s each on one H200.", "r²SCAN climbing-image elastic band in our DFT code, 4 runs (95 atoms): 16 to 23 s each on one H200.", "r²SCAN single point, with a search for lower electronic states, in our DFT code, 5 runs (95 atoms): 16 to 24 s each on one H200.", "PBEsol single point, with a search for lower electronic states, in our DFT code, 5 runs (95 atoms): 11 to 19 s each on one H200.", "RPBE single point, with a search for lower electronic states, in our DFT code, 5 runs (95 atoms): 12 to 16 s each on one H200."]}